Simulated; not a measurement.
{"series": "Wet etching by HF₂⁻, with 4 further water molecules: Si(OH)₃ bound to N", "what_changes": "the group that leaves", "about": "These values are gathered from the members' own records, and the series may have further members that aren't given here. A pair of members is compared in the methods that have both. The methods disagree on it if two put it in opposite orders, each by more than any stated margin, and it's otherwise too close to tell if one is within that margin. Signs are counted likewise. A percentage is null where the mean size is within the margin. Agreement between methods doesn't show that they're right.", "quantities": [{"quantity": "the free-energy barrier at 25 °C, in kJ/mol, as the largest rise from the separate reactants, their complex or an intermediate", "methods_and_checks": ["Each cluster is a free molecule, whose name gives the bond that breaks after a dash, or as atoms 1 and 2 of its SMILES, and one step's rate isn't a film's etch rate. The functionals' values are def2-TZVPD single points by PySCF 2.15.1, in SMD water unless another continuum is named, on B3LYP-D4's structures, which a learned potential proposed, and with B3LYP-D4's vibrations. Any CCSD(T) is Psi4 1.11's DLPNO, with MP2's correction to the basis limit and ωB97M-V's solvation. The separate reactants are the cluster alone, and the etchant with its waters, each at 1 mol/L but for water, which is pure. Every method's barrier is along the path whose top is the lowest found by ωB97M-V, though it may start from a minimum beside that path, and every method's highest free energy is on that same path, which needn't be the lowest by the other methods. These calculations missed their check against measurements. ωB97M-V's barriers are 13 kJ/mol (17%) off on average for molecules in water, and order 49 of 53 clearly different pairs rightly, but its differences are about as far off as the measured ones are large. Against films' etch rates it's 27 kJ/mol (30%) off for Si, Ge and their compounds, and 44 (54%) too low for metals' oxides. It orders only 24 of 35 clear pairs of films rightly, and wrongly makes nitride faster than silica in dilute HF, and Ge slower than Si in H₂O₂."], "members": [{"member": "Si(OH)₃–NH₂", "note": "Associative.", "ωB97M-V": 31.8, "PBE0-D3(BJ)": 30.0, "r²SCAN-D4": 21.2, "LC-ωPBE-D3(BJ)": 35.5, "CCSD(T)": 43.2, "ωB97M-V in C-PCM": 32.4}, {"member": "Si(OH)₃–NHSiH₃", "note": "Associative.", "ωB97M-V": 57.8, "PBE0-D3(BJ)": 52.7, "r²SCAN-D4": 41.0, "LC-ωPBE-D3(BJ)": 59.8, "ωB97M-V in C-PCM": 56.1}], "agreement": {"margin": 4.0, "all methods": {"on_each_member's_sign": {"agree": 2, "disagree": 0}, "on_each_pair's_order": {"agree": 1, "disagree": 0}}, "PBE0-D3(BJ) against ωB97M-V": {"on_each_member's_sign": {"agree": 2, "disagree": 0}, "on_each_pair's_order": {"agree": 1, "disagree": 0}, "mean_difference": -3.45, "mean_absolute_difference_as_percent_of_the_mean_size": 7.7, "mean_absolute_difference_in_changes_between_members_as_percent_of_their_mean_size": 12.7}, "r²SCAN-D4 against ωB97M-V": {"on_each_member's_sign": {"agree": 2, "disagree": 0}, "on_each_pair's_order": {"agree": 1, "disagree": 0}, "mean_difference": -13.7, "mean_absolute_difference_as_percent_of_the_mean_size": 30.6, "mean_absolute_difference_in_changes_between_members_as_percent_of_their_mean_size": 23.8}, "LC-ωPBE-D3(BJ) against ωB97M-V": {"on_each_member's_sign": {"agree": 2, "disagree": 0}, "on_each_pair's_order": {"agree": 1, "disagree": 0}, "mean_difference": 2.85, "mean_absolute_difference_as_percent_of_the_mean_size": 6.4, "mean_absolute_difference_in_changes_between_members_as_percent_of_their_mean_size": 6.5}, "ωB97M-V in C-PCM against ωB97M-V": {"on_each_member's_sign": {"agree": 2, "disagree": 0}, "on_each_pair's_order": {"agree": 1, "disagree": 0}, "mean_difference": -0.55, "mean_absolute_difference_as_percent_of_the_mean_size": 2.6, "mean_absolute_difference_in_changes_between_members_as_percent_of_their_mean_size": 8.8}}}, {"quantity": "the path's highest free energy above the separate reactants at 25 °C, in kJ/mol", "methods_and_checks": ["Each cluster is a free molecule, whose name gives the bond that breaks after a dash, or as atoms 1 and 2 of its SMILES, and one step's rate isn't a film's etch rate. The functionals' values are def2-TZVPD single points by PySCF 2.15.1, in SMD water unless another continuum is named, on B3LYP-D4's structures, which a learned potential proposed, and with B3LYP-D4's vibrations. Any CCSD(T) is Psi4 1.11's DLPNO, with MP2's correction to the basis limit and ωB97M-V's solvation. The separate reactants are the cluster alone, and the etchant with its waters, each at 1 mol/L but for water, which is pure. Every method's barrier is along the path whose top is the lowest found by ωB97M-V, though it may start from a minimum beside that path, and every method's highest free energy is on that same path, which needn't be the lowest by the other methods. These calculations missed their check against measurements. ωB97M-V's barriers are 13 kJ/mol (17%) off on average for molecules in water, and order 49 of 53 clearly different pairs rightly, but its differences are about as far off as the measured ones are large. Against films' etch rates it's 27 kJ/mol (30%) off for Si, Ge and their compounds, and 44 (54%) too low for metals' oxides. It orders only 24 of 35 clear pairs of films rightly, and wrongly makes nitride faster than silica in dilute HF, and Ge slower than Si in H₂O₂."], "members": [{"member": "Si(OH)₃–NH₂", "ωB97M-V": 31.8, "PBE0-D3(BJ)": 29.7, "r²SCAN-D4": 14.6, "LC-ωPBE-D3(BJ)": 35.5, "CCSD(T)": 43.2, "ωB97M-V in C-PCM": 32.4}, {"member": "Si(OH)₃–NHSiH₃", "ωB97M-V": 57.8, "PBE0-D3(BJ)": 52.7, "r²SCAN-D4": 41.0, "LC-ωPBE-D3(BJ)": 59.8, "ωB97M-V in C-PCM": 56.1}], "agreement": {"margin": 4.0, "all methods": {"on_each_member's_sign": {"agree": 2, "disagree": 0}, "on_each_pair's_order": {"agree": 1, "disagree": 0}}, "PBE0-D3(BJ) against ωB97M-V": {"on_each_member's_sign": {"agree": 2, "disagree": 0}, "on_each_pair's_order": {"agree": 1, "disagree": 0}, "mean_difference": -3.6, "mean_absolute_difference_as_percent_of_the_mean_size": 8.0, "mean_absolute_difference_in_changes_between_members_as_percent_of_their_mean_size": 11.5}, "r²SCAN-D4 against ωB97M-V": {"on_each_member's_sign": {"agree": 2, "disagree": 0}, "on_each_pair's_order": {"agree": 1, "disagree": 0}, "mean_difference": -17.0, "mean_absolute_difference_as_percent_of_the_mean_size": 37.9, "mean_absolute_difference_in_changes_between_members_as_percent_of_their_mean_size": 1.5}, "LC-ωPBE-D3(BJ) against ωB97M-V": {"on_each_member's_sign": {"agree": 2, "disagree": 0}, "on_each_pair's_order": {"agree": 1, "disagree": 0}, "mean_difference": 2.85, "mean_absolute_difference_as_percent_of_the_mean_size": 6.4, "mean_absolute_difference_in_changes_between_members_as_percent_of_their_mean_size": 6.5}, "ωB97M-V in C-PCM against ωB97M-V": {"on_each_member's_sign": {"agree": 2, "disagree": 0}, "on_each_pair's_order": {"agree": 1, "disagree": 0}, "mean_difference": -0.55, "mean_absolute_difference_as_percent_of_the_mean_size": 2.6, "mean_absolute_difference_in_changes_between_members_as_percent_of_their_mean_size": 8.8}}}]}